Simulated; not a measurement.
{"material": "Cmcm CrB(010) on Pm-3m SrTiO₃(100)", "family": "metals on semiconductors and insulators", "design": {"substrate": "SrTiO3", "film": "CrB", "fit": 1}, "method": "One abrupt interface between two stoichiometric slabs in vacuum, at 0 K, with the film strained to the substrate. Each crystal was relaxed beforehand in r²SCAN+rVV10 in VASP. The learned potential PET-MAD ranked its faces and endings, and with D3 chose the arrangement, and but for a ferromagnet set the film's thinning and inner displacements and each slab's far face, which DFT holds as they are. r²SCAN+rVV10 in our DFT code (PAW, 480 eV, dipole correction) relaxed up to 6 Å on each side of the interface, and the same atoms of each slab alone, for up to three pairs of endings. The values are those of the pair with the highest work of separation less what its two cuts cost in the potential. Band edges are those of the unstrained bulk crystals in HSE06, plus any spin–orbit shift from r²SCAN in VASP, lined up by the atoms' potentials in each slab's middle, and followed to the interface along any field there.", "check_against_measurements": {"summary": "The barriers were compared with published measurements on 249 pairs, whatever face was measured and with a pair's two barriers related by its measured gap, and were 0.45 eV off for electrons and 0.53 for holes (root mean square), with the largest misses on wide gaps. Their differences between two substrates under one metal beat predicting none, though for electrons only narrowly without the gaps of over 5 eV, but those between two metals on one substrate didn't: they were 0.44 eV off against 0.38, though 70% of those measured at 0.2 eV or more had the right sign. The works were compared with those of 62 pairs, mostly from liquid drops on ceramics or glass and then raised by 28% (the median by which the solid metals' calculated surface energies exceed their liquids' measured surface tensions), and were 0.76 J/m² too high on average, most of all on nitrides, SiC and diamond, and their differences were worse than predicting none (1.04 against 0.54 J/m²). The dipole is unchecked. Where two metals' barriers were calculated to differ by 0.65 eV or more, the measured difference was typically a third of that, so a ranking of metals is the calculation's, and may not hold in real contacts. The 25 electron barriers that were calculated at 0.6 eV or less, with 1.5 eV or more for holes, were 0.5 eV too low on average. About a fifth of the library was added after this comparison: most of its magnets, ordered alloys and semimetals, every crystal of over 24 atoms, and those with Pr, Nd or a noble gas. Eleven electron barriers with those metals, seven of them Cr's, were then 0.77 eV off, or 0.43 without Cr on BN, which was 2.2 eV too low. Three more were stopped unfinished.", "properties": {"electron barrier": {"bar": "missed, with an error in a change of substrate of 0.63 eV, against a bar of 0.40 and 1.31 for predicting no change", "least_change_taken_as_resolved": "0.65 eV"}, "hole barrier": {"bar": "missed, with an error in a change of substrate of 0.80 eV, against a bar of 0.40 and 1.71 for predicting no change", "least_change_taken_as_resolved": "0.8 eV"}}, "failed": {"a barrier's change between two metals on one substrate": "an error of 0.44 eV, against a bar of 0.40 and 0.38 for predicting no change", "work of separation": "an error in a change of 1.04 J/m², against a bar of 0.45 and 0.54 for predicting no change"}}, "warnings": ["Nothing tests whether the two crystals would react, or whether this interface could be grown. Other faces, endings or oxygen contents can give very different values."], "caution": "Some of these results are doubtful; see the notes after them.", "substrate": {"formula": "SrTiO3", "space_group": "Pm-3m", "lattice_lengths_A": [3.902, 3.902, 3.902], "face": "(100)", "cells_in_the_ending": 1, "outer_planes_before_relaxing": "TiO₂, SrO at 2.0 Å", "hse06_gap_eV": 3.34, "spin_orbit_coupling_included": true, "bare_ionisation_energy_eV": 7.16, "bare_electron_affinity_eV": 3.83}, "film": {"formula": "CrB", "space_group": "Cmcm", "lattice_lengths_A": [2.905, 7.79, 2.899], "face": "(010)", "cells_in_the_ending": 1, "outer_planes_before_relaxing": "Cr, B at 0.6 Å, B at 1.6 Å, Cr at 2.3 Å", "bare_work_function_eV": 4.24}, "fit": "9 cells of CrB(010) on 5 of SrTiO₃(100), with [100] along [012], in 76.1 Å² and 233 atoms; the film is strained by +0.3% and +0.1% in the plane and +0.1% along its normal", "values": {"electron_barrier_eV": 0.58, "hole_barrier_eV": 2.75, "work_of_separation_J_per_m2": 2.72, "shortest_distance_across_A": 1.81, "interface_dipole_eV": -0.17}, "standard_errors": {}, "definitions": {"electron_barrier_eV": "The substrate's conduction edge less the Fermi level.", "hole_barrier_eV": "The Fermi level less the substrate's valence edge.", "work_of_separation_J_per_m2": "The energy to part the interface into two relaxed slabs, with the film still strained.", "shortest_distance_across_A": "The shortest distance between an atom of the substrate and one of the film.", "interface_dipole_eV": "How far joining raises the film's levels against the substrate's, from where a common vacuum level puts them."}, "search": ["the learned potential PET-MAD, with D3's dispersion, relaxed 32 placings of 4 pairs of endings, and has a work of separation of 2.94 J/m² for this one", "SrTiO₃ ends, before relaxing and in one cell of its face, in TiO₂, SrO at 2.0 Å", "CrB ends, before relaxing and in one cell of its face, in Cr, B at 0.6 Å, B at 1.6 Å, Cr at 2.3 Å"], "other_endings": ["in the same DFT with CrB ending in B, Cr at 0.6 Å, Cr at 2.3 Å, B at 2.9 Å, which ranks 1.18 J/m² behind: electron barrier 0.55 eV, hole barrier 2.78 eV, dipole +0.64 eV and work of separation 1.41 J/m²"], "bonding": "shortest distance across 1.81 Å (Cr–O, the film's atom first); contacts within 1.17 times their covalent radii and 0.7 Å of both atoms' shortest: Cr–O 11.8 per nm² at 1.81–1.96 Å, B–Ti 5.3 per nm² at 2.44–2.61 Å, Cr–Ti 5.3 per nm² at 2.55–2.66 Å", "structure": {"cell_A": [[3.902, 7.804, 0.0], [-7.804, 3.902, 0.0], [0.0, 0.0, 43.2]], "symbols": "Sr O Ti O O Sr O Ti O O Sr O Ti O O Sr O Ti O O Sr O Ti O O Sr O Ti O O Sr O Ti O O Sr O Ti O O Sr O Ti O O Sr O Ti O O Sr O Ti O O Sr O Ti O O Sr O Ti O O Sr O Ti O O Sr O Ti O O Sr O Ti O O Sr O Ti O O Sr O Ti O O Sr O Ti O O Sr O Ti O O Sr O Ti O O Sr O Ti O O Sr O Ti O O Sr O Ti O O Sr O Ti O O Cr B B Cr Cr B B Cr Cr B B Cr Cr B B Cr Cr B B Cr Cr B B Cr Cr B B Cr Cr B B Cr Cr B B Cr Cr B B Cr Cr B B Cr Cr B B Cr Cr B B Cr Cr B B Cr Cr B B Cr Cr B B Cr Cr B B Cr Cr B B Cr Cr B B Cr Cr B B Cr Cr B B Cr Cr B B Cr Cr B B Cr Cr B B Cr Cr B B Cr Cr B B Cr Cr B B Cr", "substrate_atoms": 125, "positions_from_the_learned_potential_A": [[-3.9, 3.9, 7.1], [-1.95, 5.85, 6.89], [-1.95, 5.85, 8.8], [-3.9, 5.85, 8.84], [-1.95, 3.9, 8.84], [-3.9, 3.9, 10.85], [-1.95, 5.85, 10.81], [-1.95, 5.85, 12.74], [-3.9, 5.85, 12.74], [-1.95, 3.9, 12.74], [-3.9, 3.9, 14.69], [-1.95, 5.85, 14.69], [-1.95, 5.85, 16.64], [-3.9, 5.85, 16.64], [-1.95, 3.9, 16.64], [-3.9, 3.9, 18.59], [-1.95, 5.85, 18.59], [-1.95, 5.87, 20.5], [-3.9, 5.88, 20.62], [-1.97, 3.92, 20.63], [-3.96, 3.94, 22.37], [-1.84, 6.13, 22.5], [-1.64, 5.49, 24.27], [-3.22, 6.31, 24.94], [-1.94, 3.87, 23.77], [-3.9, 7.81, 7.1], [-1.95, 9.75, 6.89], [-1.95, 9.76, 8.8], [-3.9, 9.75, 8.84], [-1.95, 7.8, 8.84], [-3.9, 7.8, 10.85], [-1.95, 9.75, 10.81], [-1.95, 9.76, 12.74], [-3.9, 9.76, 12.74], [-1.95, 7.8, 12.74], [-3.9, 7.8, 14.69], [-1.95, 9.76, 14.69], [-1.95, 9.76, 16.64], [-3.9, 9.76, 16.64], [-1.95, 7.8, 16.64], [-3.9, 7.8, 18.59], [-1.95, 9.76, 18.59], [-1.95, 9.76, 20.52], [-3.88, 9.75, 20.57], [-1.93, 7.83, 20.5], [-3.76, 7.81, 22.56], [-1.86, 9.86, 22.53], [-1.78, 10.01, 24.51], [-3.7, 9.78, 24.51], [-1.04, 8.28, 24.62], [-7.8, 3.9, 7.1], [-5.86, 5.85, 6.89], [-5.85, 5.85, 8.8], [-0.0, 1.95, 8.84], [-5.85, 3.9, 8.84], [-7.8, 3.9, 10.85], [-5.85, 5.85, 10.81], [-5.85, 5.85, 12.74], [0.0, 1.95, 12.74], [-5.85, 3.9, 12.74], [0.0, 0.0, 14.69], [-5.85, 5.85, 14.69], [-5.85, 5.85, 16.64], [0.0, 1.95, 16.64], [-5.85, 3.9, 16.64], [0.0, 0.0, 18.59], [-5.85, 5.85, 18.59], [-5.88, 5.85, 20.53], [-0.03, 1.95, 20.55], [-5.86, 3.93, 20.53], [3.85, 7.76, 22.51], [-6.01, 5.9, 22.54], [-6.36, 6.04, 24.47], [-0.41, 2.01, 24.49], [-6.01, 4.22, 24.56], [0.0, 3.9, 7.1], [1.95, 5.85, 6.89], [1.95, 5.85, 8.8], [-0.0, 5.85, 8.84], [-5.85, 7.8, 8.84], [0.0, 3.9, 10.85], [1.95, 5.85, 10.81], [1.95, 5.85, 12.74], [0.0, 5.85, 12.74], [1.95, 3.9, 12.74], [0.0, 3.9, 14.69], [1.95, 5.85, 14.69], [1.95, 5.85, 16.64], [0.0, 5.85, 16.64], [1.95, 3.9, 16.64], [0.0, 3.9, 18.59], [1.95, 5.85, 18.59], [1.99, 5.82, 20.53], [0.01, 5.83, 20.54], [-5.84, 7.79, 20.49], [0.03, 3.88, 22.25], [2.03, 5.79, 22.51], [2.13, 5.66, 24.52], [0.24, 5.13, 24.52], [-5.31, 7.62, 24.45], [0.0, 7.81, 7.1], [-1.95, 1.95, 6.89], [-1.95, 1.95, 8.8], [-0.0, 9.75, 8.84], [1.95, 7.8, 8.84], [0.0, 7.8, 10.85], [-1.95, 1.95, 10.81], [-1.95, 1.95, 12.74], [-3.9, 1.95, 12.74], [1.95, 7.8, 12.74], [0.0, 7.8, 14.69], [-1.95, 1.95, 14.69], [-1.95, 1.95, 16.64], [-3.9, 1.95, 16.64], [1.95, 7.8, 16.64], [0.0, 7.8, 18.59], [-1.95, 1.95, 18.59], [-1.98, 1.91, 20.52], [-3.9, 1.97, 20.48], [1.96, 7.77, 20.49], [0.02, 7.73, 22.35], [-2.14, 1.68, 22.48], [-2.3, 1.78, 24.41], [-3.85, 2.87, 24.62], [1.73, 7.59, 24.53], [0.39, 1.34, 36.31], [2.34, 8.5, 35.88], [3.64, 7.85, 34.79], [1.69, 7.2, 34.15], [3.64, 7.85, 32.54], [1.69, 7.2, 31.92], [2.99, 6.55, 30.91], [2.34, 8.5, 30.29], [0.42, 1.36, 28.66], [2.36, 8.53, 28.03], [3.65, 7.85, 27.0], [1.68, 7.26, 26.46], [1.69, 3.94, 36.31], [-0.26, 3.29, 35.88], [1.04, 2.64, 34.79], [-0.91, 2.0, 34.15], [1.04, 2.65, 32.54], [-0.91, 1.99, 31.92], [0.39, 1.34, 30.91], [-0.26, 3.29, 30.28], [1.69, 3.95, 28.64], [-0.24, 3.32, 27.99], [1.12, 2.67, 26.93], [-0.81, 2.02, 26.44], [2.99, 6.55, 36.31], [1.04, 5.89, 35.88], [2.34, 5.25, 34.79], [0.39, 4.6, 34.15], [2.34, 5.25, 32.54], [0.39, 4.6, 31.92], [1.69, 3.95, 30.91], [1.04, 5.89, 30.29], [2.97, 6.55, 28.66], [1.03, 5.9, 28.02], [2.3, 5.25, 26.95], [0.33, 4.68, 26.42], [-4.82, 3.94, 36.31], [-2.86, 11.1, 35.88], [-1.56, 10.45, 34.79], [-3.51, 9.8, 34.15], [-1.56, 10.45, 32.54], [-3.51, 9.8, 31.92], [-2.21, 9.15, 30.91], [-2.87, 11.1, 30.29], [-4.83, 3.92, 28.7], [-2.88, 11.08, 28.06], [-1.6, 10.37, 27.0], [-3.57, 9.79, 26.46], [-3.52, 6.55, 36.31], [-5.47, 5.89, 35.88], [-4.16, 5.25, 34.79], [-6.11, 4.6, 34.15], [-4.16, 5.25, 32.54], [-6.12, 4.6, 31.92], [-4.82, 3.95, 30.91], [-5.47, 5.9, 30.29], [-3.54, 6.56, 28.72], [-5.45, 5.91, 28.02], [-4.19, 5.17, 27.11], [-6.07, 4.52, 26.48], [-2.22, 9.15, 36.31], [-4.17, 8.5, 35.88], [-2.86, 7.85, 34.79], [-4.81, 7.2, 34.15], [-2.86, 7.85, 32.54], [-4.82, 7.2, 31.92], [-3.51, 6.55, 30.91], [-4.17, 8.5, 30.29], [-2.23, 9.15, 28.7], [-4.2, 8.49, 28.02], [-2.85, 7.9, 27.1], [-4.65, 7.11, 26.26], [-2.22, 2.64, 36.31], [-0.26, 9.8, 35.88], [1.04, 9.15, 34.79], [-0.91, 8.5, 34.15], [1.04, 9.15, 32.54], [-0.91, 8.5, 31.92], [0.39, 7.85, 30.91], [-0.26, 9.8, 30.29], [-2.19, 2.65, 28.66], [-0.26, 9.78, 28.05], [1.06, 9.18, 26.98], [-0.93, 8.44, 26.49], [-0.91, 5.24, 36.31], [-2.86, 4.59, 35.88], [-1.56, 3.94, 34.79], [-3.51, 3.3, 34.15], [-1.56, 3.95, 32.54], [-3.51, 3.29, 31.92], [-2.21, 2.64, 30.91], [-2.86, 4.6, 30.3], [-0.91, 5.23, 28.68], [-2.87, 4.56, 28.08], [-1.59, 3.96, 26.97], [-3.57, 3.26, 26.46], [0.39, 7.85, 36.31], [-1.56, 7.2, 35.88], [-0.26, 6.55, 34.79], [-2.21, 5.9, 34.15], [-0.26, 6.55, 32.54], [-2.21, 5.9, 31.92], [-0.91, 5.25, 30.91], [-1.56, 7.2, 30.31], [0.4, 7.86, 28.68], [-1.56, 7.21, 28.12], [-0.3, 6.56, 27.05], [-2.35, 5.95, 26.61]], "relaxed_positions_A": [[-3.9, 3.9, 7.1], [-1.95, 5.85, 6.89], [-1.95, 5.85, 8.8], [-3.9, 5.85, 8.84], [-1.95, 3.9, 8.84], [-3.9, 3.9, 10.85], [-1.95, 5.85, 10.81], [-1.95, 5.85, 12.74], [-3.9, 5.85, 12.74], [-1.95, 3.9, 12.74], [-3.9, 3.9, 14.69], [-1.95, 5.85, 14.69], [-1.95, 5.85, 16.64], [-3.9, 5.85, 16.64], [-1.95, 3.9, 16.64], [-3.9, 3.9, 18.59], [-1.95, 5.85, 18.59], [-1.92, 5.86, 20.5], [-3.88, 5.89, 20.68], [-1.98, 3.91, 20.61], [-3.95, 3.98, 22.4], [-1.65, 6.03, 22.49], [-1.41, 5.28, 24.19], [-2.89, 6.07, 24.82], [-1.89, 3.74, 23.66], [-3.9, 7.81, 7.1], [-1.95, 9.75, 6.89], [-1.95, 9.76, 8.8], [-3.9, 9.75, 8.84], [-1.95, 7.8, 8.84], [-3.9, 7.8, 10.85], [-1.95, 9.75, 10.81], [-1.95, 9.76, 12.74], [-3.9, 9.76, 12.74], [-1.95, 7.8, 12.74], [-3.9, 7.8, 14.69], [-1.95, 9.76, 14.69], [-1.95, 9.76, 16.64], [-3.9, 9.76, 16.64], [-1.95, 7.8, 16.64], [-3.9, 7.8, 18.59], [-1.95, 9.76, 18.59], [-1.94, 9.79, 20.58], [-3.87, 9.77, 20.56], [-1.94, 7.83, 20.54], [-3.66, 7.77, 22.65], [-1.89, 9.93, 22.54], [-1.8, 10.17, 24.61], [-3.72, 9.82, 24.55], [-0.89, 8.49, 24.61], [-7.8, 3.9, 7.1], [-5.86, 5.85, 6.89], [-5.85, 5.85, 8.8], [-0.0, 1.95, 8.84], [-5.85, 3.9, 8.84], [-7.8, 3.9, 10.85], [-5.85, 5.85, 10.81], [-5.85, 5.85, 12.74], [0.0, 1.95, 12.74], [-5.85, 3.9, 12.74], [0.0, 0.0, 14.69], [-5.85, 5.85, 14.69], [-5.85, 5.85, 16.64], [0.0, 1.95, 16.64], [-5.85, 3.9, 16.64], [0.0, 0.0, 18.59], [-5.85, 5.85, 18.59], [-5.85, 5.86, 20.59], [-0.04, 1.94, 20.54], [-5.83, 3.94, 20.52], [3.82, 7.81, 22.61], [-6.06, 5.99, 22.53], [-6.52, 6.23, 24.61], [-0.59, 1.86, 24.58], [-6.09, 4.39, 24.6], [0.0, 3.9, 7.1], [1.95, 5.85, 6.89], [1.95, 5.85, 8.8], [-0.0, 5.85, 8.84], [-5.85, 7.8, 8.84], [0.0, 3.9, 10.85], [1.95, 5.85, 10.81], [1.95, 5.85, 12.74], [0.0, 5.85, 12.74], [1.95, 3.9, 12.74], [0.0, 3.9, 14.69], [1.95, 5.85, 14.69], [1.95, 5.85, 16.64], [0.0, 5.85, 16.64], [1.95, 3.9, 16.64], [0.0, 3.9, 18.59], [1.95, 5.85, 18.59], [2.03, 5.82, 20.56], [0.02, 5.83, 20.47], [-5.85, 7.79, 20.43], [0.07, 3.87, 22.12], [2.03, 5.7, 22.52], [2.16, 5.56, 24.61], [0.42, 4.61, 24.55], [-5.07, 7.5, 24.61], [0.0, 7.81, 7.1], [-1.95, 1.95, 6.89], [-1.95, 1.95, 8.8], [-0.0, 9.75, 8.84], [1.95, 7.8, 8.84], [0.0, 7.8, 10.85], [-1.95, 1.95, 10.81], [-1.95, 1.95, 12.74], [-3.9, 1.95, 12.74], [1.95, 7.8, 12.74], [0.0, 7.8, 14.69], [-1.95, 1.95, 14.69], [-1.95, 1.95, 16.64], [-3.9, 1.95, 16.64], [1.95, 7.8, 16.64], [0.0, 7.8, 18.59], [-1.95, 1.95, 18.59], [-1.98, 1.89, 20.56], [-3.92, 1.96, 20.48], [1.94, 7.76, 20.48], [0.01, 7.76, 22.29], [-2.18, 1.62, 22.48], [-2.48, 1.67, 24.48], [-3.87, 3.03, 24.67], [1.61, 7.44, 24.54], [0.29, 1.38, 36.38], [2.24, 8.54, 35.95], [3.54, 7.89, 34.87], [1.6, 7.24, 34.22], [3.55, 7.89, 32.62], [1.59, 7.24, 32.0], [2.89, 6.59, 30.98], [2.24, 8.54, 30.35], [0.3, 1.38, 28.73], [2.26, 8.55, 28.08], [3.56, 7.88, 27.09], [1.58, 7.28, 26.49], [1.59, 3.98, 36.38], [-0.36, 3.33, 35.95], [0.94, 2.68, 34.87], [-1.01, 2.03, 34.22], [0.94, 2.68, 32.62], [-1.01, 2.03, 32.0], [0.29, 1.38, 30.98], [-0.36, 3.33, 30.34], [1.58, 3.99, 28.72], [-0.35, 3.34, 28.05], [0.98, 2.68, 27.03], [-0.93, 2.02, 26.5], [2.89, 6.58, 36.38], [0.94, 5.93, 35.95], [2.24, 5.28, 34.87], [0.29, 4.64, 34.22], [2.24, 5.29, 32.62], [0.29, 4.64, 32.0], [1.59, 3.98, 30.98], [0.95, 5.93, 30.35], [2.88, 6.59, 28.74], [0.93, 5.94, 28.06], [2.22, 5.31, 27.04], [0.3, 4.65, 26.49], [-4.91, 3.98, 36.38], [-2.96, 11.14, 35.95], [-1.66, 10.49, 34.87], [-3.61, 9.84, 34.22], [-1.66, 10.49, 32.62], [-3.61, 9.84, 32.0], [-2.31, 9.19, 30.98], [-2.96, 11.14, 30.35], [-4.91, 3.96, 28.75], [-2.96, 11.12, 28.09], [-1.67, 10.43, 27.06], [-3.63, 9.83, 26.51], [-3.61, 6.58, 36.38], [-5.56, 5.93, 35.95], [-4.26, 5.28, 34.87], [-6.21, 4.64, 34.22], [-4.26, 5.29, 32.62], [-6.21, 4.64, 32.0], [-4.91, 3.98, 30.98], [-5.56, 5.94, 30.36], [-3.61, 6.59, 28.76], [-5.56, 5.94, 28.1], [-4.28, 5.27, 27.13], [-6.17, 4.58, 26.52], [-2.31, 9.19, 36.38], [-4.26, 8.54, 35.95], [-2.96, 7.89, 34.87], [-4.91, 7.24, 34.22], [-2.96, 7.89, 32.62], [-4.91, 7.24, 32.0], [-3.61, 6.59, 30.98], [-4.26, 8.54, 30.35], [-2.31, 9.19, 28.75], [-4.28, 8.55, 28.09], [-2.96, 7.92, 27.12], [-4.91, 7.26, 26.53], [-2.31, 2.68, 36.38], [-0.36, 9.84, 35.95], [0.94, 9.19, 34.87], [-1.01, 8.54, 34.22], [0.94, 9.19, 32.62], [-1.01, 8.54, 32.0], [0.29, 7.89, 30.98], [-0.36, 9.84, 30.35], [-2.3, 2.69, 28.72], [-0.35, 9.82, 28.09], [0.97, 9.21, 27.04], [-0.99, 8.51, 26.52], [-1.01, 5.28, 36.38], [-2.96, 4.63, 35.95], [-1.66, 3.98, 34.87], [-3.61, 3.34, 34.22], [-1.66, 3.99, 32.62], [-3.61, 3.33, 32.0], [-2.31, 2.68, 30.98], [-2.96, 4.63, 30.35], [-1.02, 5.28, 28.72], [-2.96, 4.62, 28.09], [-1.67, 4.0, 27.03], [-3.64, 3.3, 26.51], [0.29, 7.89, 36.38], [-1.66, 7.24, 35.95], [-0.36, 6.59, 34.87], [-2.31, 5.94, 34.22], [-0.36, 6.59, 32.62], [-2.31, 5.94, 32.0], [-1.01, 5.29, 30.98], [-1.65, 7.24, 30.35], [0.3, 7.89, 28.73], [-1.66, 7.25, 28.11], [-0.39, 6.57, 27.05], [-2.43, 6.0, 26.56]], "largest_force_eV_per_A": 0.033}, "notes_on_the_results": {"known_limit": "The crystals have begun to react or mix, which the values include, where atoms have lost at least half of their shortest bonds to their own crystal and are bonded to the other: 1 O of SrTiO₃ (from Ti to Cr). Against measurements of liquid metals on crystals with a gap, this method's works of separation did worse than predicting no change. They are those of ideal, clean faces, and can be many times the measured ones, above all on diamond, SiC and nitrides. Where a line on other endings gives only their values, their warnings weren't printed. Such an ending may have a field, charge in its bands, next to no gap or rearranged atoms, as about half of those in a test of junctions did.", "warnings": ["The interface has rearranged, moving an atom of O in SrTiO₃ by 1.3 Å. The work includes that, and another search could end elsewhere."]}, "run_times": ["structure search with the learned potential PET-MAD and D3 (233 atoms): 633 s on 16 vCPUs (AMD EPYC).", "r²SCAN+rVV10 potentials and edges of a bulk crystal in our DFT code (5 atoms): 4 s on 16 vCPUs (AMD EPYC).", "HSE06 band edges of a bulk crystal in our DFT code (5 atoms): 5 s on 16 vCPUs (Intel Xeon).", "r²SCAN+rVV10 relaxation of a slab in our DFT code, 5 runs (108 to 233 atoms): 93 to 1,601 s each on 16 vCPUs (AMD EPYC, Intel Xeon).", "r²SCAN+rVV10 single point of a slab in our DFT code, 5 runs (108 to 233 atoms): 67 to 1,256 s each on 16 vCPUs (AMD EPYC, Intel Xeon)."]}